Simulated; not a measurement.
{"material": "Pnnm CrB₄(101) on R-3m LaCuO₂(01-12)", "family": "metals on semiconductors and insulators", "design": {"substrate": "LaCuO2", "film": "CrB4", "fit": 1}, "method": "One abrupt interface between two stoichiometric slabs in vacuum, at 0 K, with the film strained to the substrate. Indices are on the axes of each space group's standard setting. Each crystal was relaxed beforehand in r²SCAN+rVV10 in VASP. The learned potential PET-MAD ranked its faces and endings, and with D3 chose the arrangement, and but for magnetic metals and some other magnets set the film's thinning and inner displacements and each slab's far face, which DFT holds as they are. r²SCAN+rVV10 in our DFT code (PAW, 480 eV, dipole correction) relaxed up to 6 Å on each side of the interface, and the same atoms of each slab alone, for up to three pairs of endings. The values are those of the pair with the highest work of separation less the cost of its two cuts, which is the potential's less what the bare slabs gain in DFT. Band edges are those of the unstrained bulk crystals in HSE06, plus any spin–orbit shift from r²SCAN in VASP, lined up by the atoms' potentials in each slab's middle, and followed to the interface along any field there.", "check_against_measurements": {"summary": "The barriers were compared with published measurements on 249 pairs, whatever face was measured and with a pair's two barriers related by its measured gap, and were 0.45 eV off for electrons and 0.53 for holes (root mean square), with the largest misses on wide gaps. Their differences between two substrates under one metal beat predicting none, though for electrons only narrowly without the gaps of over 5 eV, but those between two metals on one substrate didn't: they were 0.44 eV off against 0.38, though 70% of those measured at 0.2 eV or more had the right sign. The works were compared with those of 62 pairs, mostly from liquid drops on ceramics or glass and then raised by 28% (the median by which the solid metals' calculated surface energies exceed their liquids' measured surface tensions), and were 0.76 J/m² too high on average, most of all on nitrides, SiC and diamond, and their differences were worse than predicting none (1.04 against 0.54 J/m²). The dipole is unchecked. Where two metals' barriers were calculated to differ by 0.65 eV or more, the measured difference was typically a third of that, so a ranking of metals is the calculation's, and may not hold in real contacts. The 25 electron barriers that were calculated at 0.6 eV or less, with 1.5 eV or more for holes, were 0.5 eV too low on average. About a fifth of the library was added after this comparison: most of its magnets, ordered alloys and semimetals, every crystal of over 24 atoms, and those with Pr, Nd or a noble gas. Eleven electron barriers with those metals, seven of them Cr's, were then 0.77 eV off, or 0.43 without Cr on BN, which was 2.2 eV too low. Three more were stopped unfinished.", "properties": {"electron barrier": {"bar": "missed, with an error in a change of substrate of 0.63 eV, against a bar of 0.40 and 1.31 for predicting no change", "least_change_taken_as_resolved": "0.65 eV"}, "hole barrier": {"bar": "missed, with an error in a change of substrate of 0.80 eV, against a bar of 0.40 and 1.71 for predicting no change", "least_change_taken_as_resolved": "0.8 eV"}}, "failed": {"a barrier's change between two metals on one substrate": "an error of 0.44 eV, against a bar of 0.40 and 0.38 for predicting no change", "work of separation": "an error in a change of 1.04 J/m², against a bar of 0.45 and 0.54 for predicting no change"}}, "known_limit": "Against measurements of liquid metals on crystals with a gap, this method's works of separation did worse than predicting no change. They are those of ideal, clean faces, and can be many times the measured ones, above all on diamond, SiC and nitrides. Our DFT code often warns that a k-mesh, which is shifted off Γ, lacks the crystal's symmetry. For 107 bulk crystals with that warning, the HSE06 gaps were within 0.1 eV of VASP's. Its effect on the slabs is untested.", "warnings": ["Nothing tests how far the two crystals would react in time, or whether this interface could be grown. Other faces, endings or oxygen contents can give very different values."], "caution": "Some of these results are doubtful; see the notes after them.", "substrate": {"formula": "LaCuO2", "space_group": "R-3m", "lattice_lengths_A": [3.832, 3.832, 16.906], "face": "(01-12)", "cells_in_the_ending": 1, "outer_planes_before_relaxing": "O, LaCu at 0.7 Å, O at 1.3 Å", "on_the_relaxed_bare_face": "each element's outermost atom lies at a depth of 0.0 Å for O, 0.5 Å for La and 0.6 Å for Cu", "hse06_gap_eV": 3.82, "r2scan_rvv10_gap_without_spin_orbit_coupling_eV": 2.72, "spin_orbit_coupling_included": true, "bare_ionisation_energy_eV": 5.32, "bare_electron_affinity_eV": 1.51}, "film": {"formula": "CrB4", "space_group": "Pnnm", "lattice_lengths_A": [4.706, 5.452, 2.845], "face": "(101)", "cells_in_the_ending": 1, "outer_planes_before_relaxing": "B₄, Cr₂ at 0.5 Å, B₄ at 1.0 Å, B₄ at 2.5 Å", "on_the_relaxed_bare_face": "each element's outermost atom lies at a depth of 0.0 Å for B and 0.5 Å for Cr", "note": "The lattice lengths are the unstrained crystal's, and the bare levels the strained film's.", "bare_work_function_eV": 5.3}, "fit": "3 cells of CrB₄(101) on 4 of LaCuO₂(01-12), with [1-1-1] along [2-1-10], in 92.8 Å² and 246 atoms; the film is strained by +4.3% and −1.1% in the plane and −0.4% along its normal", "values": {"electron_barrier_eV": 1.47, "hole_barrier_eV": 2.34, "work_of_separation_J_per_m2": 1.37, "shortest_distance_across_A": 1.47, "interface_dipole_eV": 2.32}, "standard_errors": {}, "definitions": {"electron_barrier_eV": "The substrate's conduction edge less the Fermi level.", "hole_barrier_eV": "The Fermi level less the substrate's valence edge.", "work_of_separation_J_per_m2": "The energy to part the interface into two relaxed slabs, with the film still strained.", "shortest_distance_across_A": "The shortest distance between an atom of the substrate and one of the film.", "interface_dipole_eV": "How far joining raises the film's levels against the substrate's, from where a common vacuum level puts them."}, "search": ["the learned potential PET-MAD, with D3's dispersion, relaxed 32 placings, and has a work of separation of 1.59 J/m² for this one", "LaCuO₂ ends, before relaxing and in one cell of its face, in O, LaCu at 0.7 Å, O at 1.3 Å", "CrB₄ ends, before relaxing and in one cell of its face, in B₄, Cr₂ at 0.5 Å, B₄ at 1.0 Å, B₄ at 2.5 Å"], "other_endings": [], "bonding": "shortest distance across 1.47 Å (B–O, the film's atom first); contacts within 1.17 times their covalent radii and 0.7 Å of both atoms' shortest: B–O 3.2 per nm² at 1.47–1.48 Å, B–Cu 6.5 per nm² at 2.00–2.31 Å, Cr–Cu 3.2 per nm² at 2.43–2.57 Å, B–La 5.4 per nm² at 2.83–3.35 Å, Cr–La 1.1 per nm² at 3.48 Å", "structure": {"cell_A": [[-7.664, 0.0, 0.0], [-3.832, -12.108, 0.0], [0.0, 0.0, 43.2]], "symbols": "O La Cu O O La Cu O O La Cu O O La Cu O O La Cu O O La Cu O O La Cu O O La Cu O O La Cu O O La Cu O O La Cu O O La Cu O O La Cu O O La Cu O O La Cu O O La Cu O O La Cu O O La Cu O O La Cu O O La Cu O O La Cu O O La Cu O O La Cu O O La Cu O B B B B Cr Cr B B B B B B B B Cr Cr B B B B B B B B Cr Cr B B B B B B B B Cr Cr B B B B B B B B Cr Cr B B B B B B B B Cr Cr B B B B B B B B Cr Cr B B B B B B B B Cr Cr B B B B B B B B Cr Cr B B B B B B B B Cr Cr B B B B B B B B Cr Cr B B B B B B B B Cr Cr B B B B B B B B Cr Cr B B B B B B B B Cr Cr B B B B B B B B Cr Cr B B B B", "substrate_atoms": 96, "positions_from_the_learned_potential_A": [[-7.66, -1.4, 7.26], [-5.74, -0.2, 7.75], [-7.66, -3.09, 7.84], [-3.83, -4.81, 8.34], [-5.74, -0.2, 10.1], [-7.66, -4.87, 10.74], [-5.74, -1.87, 10.77], [-5.75, -3.55, 11.41], [-7.66, -4.99, 13.17], [-5.75, -3.64, 13.83], [-7.66, -0.61, 13.83], [-3.83, -2.29, 14.49], [-5.75, -3.78, 16.26], [-7.66, -2.43, 16.92], [-5.75, -5.45, 16.92], [-5.75, -1.07, 17.58], [-7.67, -2.49, 19.35], [-5.78, -1.13, 20.02], [-7.65, -4.18, 19.95], [-3.83, -5.85, 20.61], [-5.88, -1.22, 22.38], [-7.62, -5.81, 23.0], [-5.75, -2.42, 23.84], [-5.63, -4.48, 23.92], [-3.83, -1.4, 7.26], [-1.91, -0.2, 7.75], [-3.83, -3.09, 7.84], [-7.66, -4.81, 8.34], [-1.91, -0.2, 10.1], [-3.83, -4.87, 10.74], [-1.91, -1.87, 10.77], [-1.92, -3.55, 11.41], [-3.83, -4.99, 13.17], [-1.92, -3.64, 13.83], [-3.83, -0.61, 13.83], [-7.66, -2.29, 14.49], [-1.92, -3.78, 16.26], [-3.83, -2.43, 16.92], [-1.92, -5.45, 16.92], [-1.92, -1.07, 17.58], [-3.85, -2.49, 19.37], [-1.92, -1.12, 19.98], [-3.84, -4.18, 19.95], [-7.63, -5.84, 20.63], [-1.81, -1.27, 22.34], [-3.79, -5.86, 22.98], [-1.69, -2.43, 23.81], [-1.9, -4.46, 23.79], [-7.66, -7.46, 7.26], [-5.74, -6.26, 7.75], [-7.66, -9.14, 7.84], [-3.83, -10.87, 8.34], [-5.74, -6.25, 10.1], [-7.66, -10.93, 10.74], [-5.74, -7.92, 10.77], [-5.75, -9.6, 11.41], [-7.66, -11.04, 13.17], [-5.75, -9.69, 13.83], [-7.66, -6.67, 13.83], [-3.83, -8.34, 14.49], [-5.75, -9.83, 16.26], [-7.66, -8.48, 16.92], [-5.75, -11.51, 16.92], [-5.75, -7.13, 17.58], [-7.65, -8.59, 19.36], [-5.74, -7.25, 19.99], [-7.66, -10.27, 20.03], [-3.86, -11.84, 20.73], [-5.74, -7.21, 22.44], [-3.82, -0.15, 23.1], [-5.9, -8.82, 23.39], [-6.02, -10.67, 23.55], [-3.83, -7.46, 7.26], [-9.58, -6.26, 7.75], [-3.83, -9.14, 7.84], [-7.66, -10.87, 8.34], [-9.57, -6.25, 10.1], [-3.83, -10.93, 10.74], [-9.58, -7.92, 10.77], [-9.58, -9.6, 11.41], [-3.83, -11.04, 13.17], [-9.58, -9.69, 13.83], [-3.83, -6.67, 13.83], [-7.66, -8.34, 14.49], [-9.58, -9.83, 16.26], [-3.83, -8.48, 16.92], [-9.58, -11.51, 16.92], [-9.58, -7.13, 17.58], [-3.82, -8.54, 19.34], [-9.56, -7.23, 19.99], [-3.84, -10.21, 20.0], [-7.68, -11.92, 20.74], [-9.53, -7.18, 22.38], [-3.93, -11.9, 23.09], [-9.57, -8.41, 23.81], [-9.22, -10.54, 24.02], [-4.69, -3.79, 35.94], [-3.39, -1.13, 35.9], [-3.75, -5.14, 35.76], [-8.51, -4.11, 35.78], [-6.6, -3.17, 35.48], [-2.77, -3.17, 35.49], [-1.81, -1.07, 35.26], [-4.65, -2.22, 35.25], [-0.81, -2.51, 35.12], [-2.16, -5.12, 35.13], [-3.74, -2.73, 33.71], [-2.38, -0.15, 33.7], [-2.76, -4.18, 33.55], [-7.57, -3.1, 33.55], [-9.45, -6.17, 33.13], [-1.79, -2.12, 33.13], [-4.65, -4.09, 32.75], [-3.66, -1.14, 32.74], [-3.65, -5.52, 32.61], [-8.84, -4.07, 32.62], [-2.75, -1.69, 31.29], [-5.21, -3.14, 31.28], [-1.73, -3.12, 31.15], [-2.73, -6.06, 31.15], [-8.44, -5.09, 30.75], [-0.77, -1.05, 30.75], [-3.65, -3.02, 30.34], [-2.65, -0.08, 30.34], [-2.63, -4.45, 30.2], [-7.83, -2.99, 30.21], [-1.73, -0.62, 28.85], [-4.21, -2.07, 28.86], [-0.7, -2.04, 28.74], [-1.71, -4.98, 28.75], [-7.42, -4.02, 28.36], [-3.59, -4.01, 28.35], [-2.66, -1.94, 27.92], [-5.46, -3.1, 27.94], [-1.63, -3.38, 27.81], [-2.99, -5.96, 27.79], [-4.56, -3.65, 26.42], [-3.21, -1.01, 26.36], [-3.46, -5.02, 26.22], [-8.38, -3.95, 26.32], [-6.43, -2.95, 26.09], [-2.6, -2.95, 26.05], [-1.63, -1.0, 25.61], [-4.51, -2.09, 25.63], [-8.31, -2.38, 25.57], [-1.92, -4.93, 25.19], [-4.69, -11.86, 35.94], [-3.39, -9.2, 35.9], [-7.58, -1.11, 35.76], [-4.68, -0.07, 35.78], [-6.6, -11.25, 35.48], [-10.44, -11.24, 35.49], [-9.47, -9.15, 35.26], [-4.65, -10.29, 35.25], [-8.48, -10.58, 35.12], [-5.99, -1.08, 35.13], [-3.74, -10.8, 33.71], [-10.04, -8.22, 33.7], [-6.59, -0.15, 33.55], [-7.57, -11.17, 33.55], [-5.62, -2.13, 33.13], [-9.45, -10.19, 33.13], [-0.82, -0.05, 32.75], [-3.66, -9.21, 32.74], [-7.48, -1.48, 32.61], [-5.01, -0.04, 32.62], [-10.41, -9.77, 31.29], [-5.21, -11.22, 31.28], [-9.39, -11.19, 31.15], [-6.56, -2.03, 31.15], [-4.61, -1.05, 30.75], [-8.44, -9.12, 30.75], [-3.65, -11.09, 30.34], [-2.65, -8.15, 30.34], [-6.46, -0.41, 30.2], [-7.83, -11.07, 30.21], [-9.39, -8.69, 28.88], [-4.21, -10.15, 28.85], [-8.38, -10.12, 28.71], [-5.54, -0.91, 28.74], [-7.42, -12.07, 28.31], [-11.25, -12.08, 28.33], [-10.28, -10.02, 27.95], [-5.47, -11.14, 27.88], [-9.29, -11.47, 27.76], [-6.79, -1.93, 27.82], [-4.55, -11.68, 26.35], [-3.18, -9.06, 26.42], [-7.38, -1.01, 26.27], [-8.37, -11.95, 26.26], [-6.41, -11.01, 25.85], [-10.25, -11.03, 25.94], [-9.26, -8.9, 25.77], [-4.49, -10.03, 25.74], [-8.42, -10.38, 25.26], [-5.8, -0.99, 25.53], [-8.52, -7.82, 35.94], [-7.22, -5.17, 35.9], [-7.58, -9.18, 35.76], [-4.68, -8.15, 35.78], [-2.77, -7.21, 35.48], [-6.6, -7.2, 35.49], [-5.64, -5.11, 35.26], [-8.48, -6.25, 35.25], [-4.64, -6.55, 35.12], [-5.99, -9.16, 35.13], [-7.57, -6.77, 33.71], [-6.21, -4.18, 33.7], [-6.59, -8.22, 33.55], [-3.74, -7.13, 33.55], [-5.62, -10.2, 33.13], [-5.62, -6.16, 33.13], [-8.48, -8.12, 32.75], [-7.49, -5.18, 32.74], [-7.48, -9.55, 32.61], [-5.01, -8.11, 32.62], [-6.58, -5.73, 31.29], [-9.04, -7.18, 31.28], [-5.56, -7.15, 31.15], [-6.56, -10.1, 31.15], [-4.61, -9.12, 30.75], [-4.61, -5.09, 30.75], [-7.48, -7.06, 30.34], [-6.48, -4.12, 30.34], [-6.46, -8.48, 30.2], [-4.0, -7.03, 30.21], [-5.55, -4.66, 28.88], [-8.02, -6.09, 28.88], [-4.54, -6.08, 28.74], [-5.54, -9.02, 28.73], [-3.58, -8.03, 28.36], [-7.41, -8.04, 28.36], [-6.45, -5.98, 27.94], [-9.3, -7.06, 27.97], [-5.46, -7.42, 27.81], [-6.83, -10.02, 27.73], [-8.37, -7.59, 26.5], [-6.99, -5.04, 26.4], [-7.42, -9.06, 26.18], [-4.55, -7.96, 26.29], [-2.59, -7.02, 26.01], [-6.42, -7.01, 26.0], [-5.53, -4.93, 25.32], [-8.33, -6.03, 25.77], [-4.5, -6.36, 25.65], [-5.81, -8.96, 25.53]], "relaxed_positions_A": [[-7.66, -1.4, 7.26], [-5.74, -0.2, 7.75], [-7.66, -3.09, 7.84], [-3.83, -4.81, 8.34], [-5.74, -0.2, 10.1], [-7.66, -4.87, 10.74], [-5.74, -1.87, 10.77], [-5.75, -3.55, 11.41], [-7.66, -4.99, 13.17], [-5.75, -3.64, 13.83], [-7.66, -0.61, 13.83], [-3.83, -2.29, 14.49], [-5.75, -3.78, 16.26], [-7.66, -2.43, 16.92], [-5.75, -5.45, 16.92], [-5.75, -1.07, 17.58], [-7.66, -2.51, 19.35], [-5.76, -1.14, 20.04], [-7.65, -4.19, 19.97], [-3.85, -5.85, 20.63], [-5.85, -1.3, 22.36], [-7.64, -5.9, 23.05], [-5.7, -2.45, 23.9], [-5.68, -4.52, 23.98], [-3.83, -1.4, 7.26], [-1.91, -0.2, 7.75], [-3.83, -3.09, 7.84], [-7.66, -4.81, 8.34], [-1.91, -0.2, 10.1], [-3.83, -4.87, 10.74], [-1.91, -1.87, 10.77], [-1.92, -3.55, 11.41], [-3.83, -4.99, 13.17], [-1.92, -3.64, 13.83], [-3.83, -0.61, 13.83], [-7.66, -2.29, 14.49], [-1.92, -3.78, 16.26], [-3.83, -2.43, 16.92], [-1.92, -5.45, 16.92], [-1.92, -1.07, 17.58], [-3.83, -2.51, 19.37], [-1.9, -1.13, 20.01], [-3.84, -4.19, 19.96], [-7.64, -5.84, 20.67], [-1.81, -1.36, 22.33], [-3.83, -5.91, 23.01], [-1.65, -2.49, 23.85], [-1.93, -4.53, 23.88], [-7.66, -7.46, 7.26], [-5.74, -6.26, 7.75], [-7.66, -9.14, 7.84], [-3.83, -10.87, 8.34], [-5.74, -6.25, 10.1], [-7.66, -10.93, 10.74], [-5.74, -7.92, 10.77], [-5.75, -9.6, 11.41], [-7.66, -11.04, 13.17], [-5.75, -9.69, 13.83], [-7.66, -6.67, 13.83], [-3.83, -8.34, 14.49], [-5.75, -9.83, 16.26], [-7.66, -8.48, 16.92], [-5.75, -11.51, 16.92], [-5.75, -7.13, 17.58], [-7.67, -8.61, 19.37], [-5.75, -7.28, 20.02], [-7.66, -10.28, 20.04], [-3.84, -11.85, 20.75], [-5.75, -7.26, 22.41], [-3.79, -0.17, 23.13], [-5.84, -8.85, 23.48], [-5.93, -10.76, 23.59], [-3.83, -7.46, 7.26], [-9.58, -6.26, 7.75], [-3.83, -9.14, 7.84], [-7.66, -10.87, 8.34], [-9.57, -6.25, 10.1], [-3.83, -10.93, 10.74], [-9.58, -7.92, 10.77], [-9.58, -9.6, 11.41], [-3.83, -11.04, 13.17], [-9.58, -9.69, 13.83], [-3.83, -6.67, 13.83], [-7.66, -8.34, 14.49], [-9.58, -9.83, 16.26], [-3.83, -8.48, 16.92], [-9.58, -11.51, 16.92], [-9.58, -7.13, 17.58], [-3.82, -8.57, 19.35], [-9.57, -7.22, 20.01], [-3.83, -10.23, 20.03], [-7.66, -11.92, 20.75], [-9.56, -7.24, 22.37], [-3.9, -12.0, 23.14], [-9.61, -8.33, 23.93], [-9.18, -10.63, 24.07], [-4.71, -3.85, 36.04], [-3.41, -1.19, 36.0], [-3.77, -5.21, 35.86], [-8.54, -4.17, 35.88], [-6.63, -3.23, 35.58], [-2.8, -3.23, 35.59], [-1.83, -1.13, 35.37], [-4.67, -2.28, 35.35], [-0.83, -2.57, 35.22], [-2.18, -5.18, 35.23], [-3.76, -2.79, 33.81], [-2.4, -0.21, 33.8], [-2.78, -4.24, 33.65], [-7.59, -3.16, 33.65], [-9.47, -6.23, 33.23], [-1.81, -2.18, 33.23], [-4.67, -4.15, 32.85], [-3.68, -1.2, 32.84], [-3.67, -5.58, 32.71], [-8.87, -4.13, 32.72], [-2.77, -1.75, 31.39], [-5.23, -3.21, 31.38], [-1.75, -3.18, 31.25], [-2.75, -6.12, 31.25], [-8.46, -5.15, 30.85], [-0.8, -1.11, 30.85], [-3.67, -3.08, 30.45], [-2.67, -0.14, 30.44], [-2.65, -4.51, 30.3], [-7.86, -3.05, 30.31], [-1.76, -0.69, 28.93], [-4.24, -2.13, 28.94], [-0.73, -2.1, 28.83], [-1.73, -5.05, 28.84], [-7.45, -4.09, 28.45], [-3.61, -4.09, 28.44], [-2.67, -2.01, 28.02], [-5.48, -3.16, 28.03], [-1.65, -3.45, 27.9], [-3.01, -6.02, 27.89], [-4.54, -3.73, 26.48], [-3.23, -1.06, 26.41], [-3.42, -5.07, 26.3], [-8.36, -4.0, 26.38], [-6.41, -3.0, 26.15], [-2.58, -3.0, 26.12], [-1.63, -1.07, 25.67], [-4.51, -2.15, 25.71], [-8.3, -2.42, 25.61], [-1.93, -4.98, 25.28], [-4.71, -11.92, 36.04], [-3.41, -9.26, 36.0], [-7.6, -1.17, 35.86], [-4.7, -0.13, 35.88], [-6.63, -11.31, 35.58], [-10.46, -11.3, 35.59], [-9.49, -9.21, 35.37], [-4.67, -10.35, 35.35], [-8.5, -10.64, 35.22], [-6.02, -1.14, 35.23], [-3.76, -10.86, 33.81], [-10.06, -8.28, 33.8], [-6.62, -0.21, 33.65], [-7.59, -11.23, 33.65], [-5.64, -2.19, 33.23], [-9.47, -10.25, 33.23], [-0.84, -0.11, 32.85], [-3.68, -9.27, 32.84], [-7.5, -1.54, 32.71], [-5.03, -0.1, 32.72], [-10.44, -9.83, 31.39], [-5.23, -11.28, 31.38], [-9.41, -11.25, 31.25], [-6.58, -2.09, 31.25], [-4.63, -1.11, 30.85], [-8.46, -9.18, 30.85], [-3.67, -11.15, 30.45], [-2.67, -8.21, 30.44], [-6.48, -0.47, 30.3], [-7.86, -11.13, 30.31], [-9.41, -8.76, 28.96], [-4.24, -10.21, 28.93], [-8.39, -10.18, 28.81], [-5.56, -0.98, 28.84], [-7.45, -12.13, 28.41], [-11.28, -12.15, 28.43], [-10.33, -10.09, 28.03], [-5.49, -11.2, 27.97], [-9.31, -11.51, 27.86], [-6.81, -2.01, 27.92], [-4.55, -11.77, 26.37], [-3.19, -9.11, 26.47], [-7.36, -1.07, 26.35], [-8.37, -11.99, 26.32], [-6.41, -11.06, 25.95], [-10.27, -11.08, 26.06], [-9.27, -8.95, 25.8], [-4.5, -10.08, 25.83], [-8.44, -10.44, 25.32], [-5.77, -1.05, 25.6], [-8.54, -7.88, 36.04], [-7.25, -5.23, 36.0], [-7.6, -9.24, 35.86], [-4.7, -8.21, 35.88], [-2.79, -7.27, 35.58], [-6.63, -7.26, 35.59], [-5.66, -5.17, 35.37], [-8.5, -6.31, 35.35], [-4.67, -6.61, 35.22], [-6.02, -9.22, 35.23], [-7.59, -6.83, 33.81], [-6.23, -4.24, 33.8], [-6.62, -8.28, 33.65], [-3.76, -7.19, 33.65], [-5.64, -10.26, 33.23], [-5.64, -6.22, 33.23], [-8.5, -8.18, 32.85], [-7.51, -5.24, 32.84], [-7.5, -9.61, 32.71], [-5.03, -8.17, 32.72], [-6.6, -5.79, 31.39], [-9.06, -7.24, 31.38], [-5.58, -7.22, 31.25], [-6.58, -10.16, 31.25], [-4.63, -9.18, 30.85], [-4.63, -5.15, 30.85], [-7.5, -7.12, 30.45], [-6.5, -4.18, 30.44], [-6.48, -8.54, 30.3], [-4.02, -7.09, 30.31], [-5.58, -4.73, 28.96], [-8.04, -6.16, 28.97], [-4.55, -6.14, 28.83], [-5.57, -9.08, 28.82], [-3.61, -8.1, 28.46], [-7.44, -8.11, 28.45], [-6.48, -6.04, 28.03], [-9.32, -7.13, 28.06], [-5.47, -7.47, 27.91], [-6.85, -10.08, 27.82], [-8.36, -7.66, 26.57], [-6.99, -5.1, 26.47], [-7.41, -9.11, 26.25], [-4.54, -7.99, 26.4], [-2.57, -7.07, 26.07], [-6.41, -7.07, 26.09], [-5.56, -5.0, 25.38], [-8.34, -6.08, 25.83], [-4.5, -6.39, 25.71], [-5.8, -8.99, 25.57]], "largest_force_eV_per_A": 0.06}, "notes_on_the_results": {"warnings": ["The crystals have begun to react or mix, and the values include that. These atoms have lost at least half of their shortest bonds to their own crystal, and are bonded to the other: 1 Cu of LaCuO₂ (from O to B)."]}, "run_times": ["structure search with the learned potential PET-MAD and D3 (246 atoms): 718 s on 16 vCPUs (AMD EPYC).", "r²SCAN+rVV10 potentials and edges of a bulk crystal in our DFT code (4 atoms): 9 s on 16 vCPUs (Intel Xeon).", "HSE06 band edges of a bulk crystal in our DFT code (4 atoms): 7 s on 16 vCPUs (AMD EPYC).", "r²SCAN+rVV10 relaxation of a slab in our DFT code, 3 runs (96 to 246 atoms): 113 to 1,666 s each on 16 vCPUs (Intel Xeon).", "r²SCAN+rVV10 single point of a slab in our DFT code (246 atoms): 307 s on 60 vCPUs (Intel Xeon).", "r²SCAN+rVV10 single point of a slab in our DFT code, 2 runs (96 to 150 atoms): 103 to 245 s each on 16 vCPUs (Intel Xeon)."]}